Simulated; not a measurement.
{"subject": "Diffusion of N along the coincidence interface of Ir(111) with Si-terminated 3C-SiC(111)", "series": ["Solutes and the host's own atoms diffusing along the coincidence interface of Ir(111) with Si-terminated 3C-SiC(111), in which the moving element changes", "Diffusion of N along interfaces of Ir (fcc), in which the liner or cap changes"], "method": "Plane-wave PAW r²SCAN, at a cutoff of 570 eV, with no spin–orbit coupling, zero-point energy, tunnelling or entropy. The periodic cell has 144 sites and one defect, 9.4 Å from its images. Its size is fixed, as are the atoms at its second interface, 13.2 Å away through the Ir and 10.3 Å on the other side. The perfect crystal's cell has 108 sites, and meshes that are about as dense. A learned potential proposed the defect's forms and the hops between them, some of several atoms at once, from 4.5 Å into the Ir, where heights are negative, to 1.0 Å beyond the interface. The guest wasn't tried on the sites of the SiC or inside that, where it may lie lower. An optimiser of ours then relaxed on r²SCAN's forces the forms that might be lowest, and the forms and saddles of the lowest routes, aiming at 0.03 eV/Å, on 6 k-points and with a Gaussian smearing of 0.25 eV. Those runs had no spin. Hops in which atoms pass from site to site in a ring round the cell were left out. Each relaxed hop was traced from end to end, in steps that move no atom by more than about 1 Å, so a short one may have no points but its ends and its top. No frequencies were calculated. Each energy is a single point on 31 k-points, with a search for lower electronic states, extrapolated from a smearing of 0.15 eV. There the program solves a few k-points and interpolates to the rest, and the search's trials take a coarser mesh. The other methods are such single points on r²SCAN's deciding structures, on 31 k-points, scaled to their own volume of Ir: PBEsol (480 eV, lengths × 0.9959) and RPBE (480 eV, lengths × 1.011). Lengths, charges and moments are r²SCAN's. A route is a chain of hops that carries N on without end, at least partly along the named direction, and its migration barrier is its highest point over that defect's lowest form. Each activation energy counts from the lowest state in its own cell, so where the interface binds the mover it can have a higher one than the crystal and still carry more. An activation energy adds the cost of forming that defect from the lowest state of N in the same cell, with the host's atoms taken from or given to the perfect crystal. N was made to travel only as an interstitial.", "known_errors": "In random cases without a gap, a second search, twice as hard and on another potential, changed the easiest direction's value by 0.03 eV on average (2% of the mean value), and by over 0.1 eV in 4 of 32, and the other direction's by 0.02 eV on average (1% of the mean value), and by over 0.1 eV in 3 of 32. In tests, mostly of metals' grain boundaries, a new search in a cell of about twice the area changed the easiest direction's value by 0.15 eV on average (8% of the mean value), and by over 0.1 eV in 7 of 12, and the other direction's by 0.13 eV on average (6% of the mean value), and by over 0.1 eV in 3 of 11. One ordered boundary or interface at 0 K isn't a real one, which is more disordered and has many routes.", "lab_check": "This sort missed its lab check, of activation energies along wires' interfaces. Differences between liners or caps were off by 0.39 eV, or 128% of their measured size. Real liners and caps are often amorphous, and ours are crystals.", "clean_interface": {"method": "r²SCAN", "surface_cells_of_wire_and_partner": [4, 3], "angle_between_their_shortest_lattice_vectors_deg": 30.0, "wire_strain_percent": 0, "partner_principal_strains_percent": [1.9, 1.9], "wire_thickness_A": 13.2, "partner_thickness_A": 10.3, "wire_atoms_in_a_full_layer": 12, "wire_atoms_added_at_the_interface": 0, "wires_outer_layers": [{"atoms": 12, "spacing_from_the_partners_first_layer_A": 2.29}], "pairs_across_the_interface": {"Ir-C": {"shortest_A": 2.82}, "Ir-Si": {"shortest_A": 2.41, "within_3.02_A": {"pairs_per_nm2": 23.4, "mean_A": 2.69}}}, "work_of_separation_J_m2": 4.42, "work_of_parting_one_layer_within_the_wire_J_m2": 4.22, "found_by": "learned potentials' searches over translations and the number of the wire's atoms, with the lowest forms relaxed in r²SCAN. The orientation and termination were chosen, and the interface was kept sharp."}, "in_the_perfect_crystal": [{"defect": "N on a site", "searched": {"PET-MAD": {"starts": 5, "forms": 1}, "r²SCAN": {"forms": 1}}, "forms": [{"form": "A", "N": {"neighbours_A": {"Ir": [1.96, 1.96, 1.96]}, "next_atom_beyond_those_A": 2.94, "Voronoi_volume_A3": 13.2, "from_the_nearest_Ir_site_A": 1.08, "Bader_charge_e": -0.76}, "over_the_lowest_form_eV": {"r²SCAN": 0.0}}], "lowest_form_over_the_lowest_state_of_N_here_eV": {"r²SCAN": 0.93, "PBEsol": 0.96, "RPBE": 0.81}}, {"defect": "N as an interstitial", "searched": {"PET-MAD": {"starts": 23, "forms": 2, "paths": 8}, "r²SCAN": {"forms": 2, "paths": 1}}, "forms": [{"form": "A", "N": {"neighbours_A": {"Ir": [1.9, 1.9, 1.9, 1.9]}, "next_atom_beyond_those_A": 3.2, "Voronoi_volume_A3": 10.3, "Bader_charge_e": -0.93}, "over_the_lowest_form_eV": {"r²SCAN": 0.0}}, {"form": "B", "N": {"neighbours_A": {"Ir": [2.04, 2.04, 2.04, 2.04, 2.04, 2.04]}, "next_atom_beyond_those_A": 3.37, "Voronoi_volume_A3": 8.5, "Bader_charge_e": -1.0}, "over_the_lowest_form_eV": {"r²SCAN": 1.35}}], "lowest_form_over_the_lowest_state_of_N_here_eV": {"r²SCAN": 0.0, "PBEsol": 0.0, "RPBE": 0.0}, "main_hops": [{"hop": 1, "between_forms": ["A", "B"], "atoms_that_move_A": [["N", 1.67]], "N_at_the_top": {"neighbours_A": {"Ir": [1.84, 1.84, 1.89]}, "next_atom_beyond_those_A": 2.37, "Voronoi_volume_A3": 9.4, "Bader_charge_e": -0.89}, "top_over_its_two_ends_eV": {"r²SCAN": [2.26, 0.91]}, "top_over_the_lowest_form_eV": {"r²SCAN": 2.26}}], "lowest_route_in_any_direction": {"hops_in_a_repeat": 2, "repeat_A": 2.72, "highest_hop": 1, "migration_barrier_eV": {"r²SCAN": 2.26, "PBEsol": 2.1, "RPBE": 2.01}}}], "at_the_interface": [{"defect": "N on a site", "searched": {"PET-MAD": {"starts": 20, "forms": 7}, "r²SCAN": {"forms": 2}}, "forms": [{"form": "A", "N": {"height_A": -0.36, "neighbours_A": {"Si": [1.75], "Ir": [1.9, 1.94]}, "next_atom_beyond_those_A": 2.73, "Voronoi_volume_A3": 13.9, "from_the_nearest_Ir_site_A": 1.45, "Bader_charge_e": -1.29}, "over_the_lowest_form_eV": {"r²SCAN": 0.0}}], "lowest_form_over_the_lowest_state_of_N_here_eV": {"r²SCAN": 0.91, "PBEsol": 1.03, "RPBE": 0.81}}, {"defect": "N as an interstitial", "searched": {"PET-MAD": {"starts": 80, "forms": 33, "paths": 596}, "r²SCAN": {"forms": 14, "paths": 19, "further_tops_looked_at": 17}}, "forms": [{"form": "A", "N": {"height_A": -0.2, "neighbours_A": {"Si": [1.74], "Ir": [1.93, 1.96, 2.0]}, "next_atom_beyond_those_A": 2.67, "Voronoi_volume_A3": 10.0, "Bader_charge_e": -1.36}, "over_the_lowest_form_eV": {"r²SCAN": 0.0}}, {"form": "B", "N": {"height_A": -0.21, "neighbours_A": {"Si": [1.75], "Ir": [1.92, 1.95, 2.01]}, "next_atom_beyond_those_A": 2.67, "Voronoi_volume_A3": 10.1, "Bader_charge_e": -1.32}, "over_the_lowest_form_eV": {"r²SCAN": 0.03}}, {"form": "C", "N": {"height_A": -0.71, "neighbours_A": {"Ir": [1.84, 1.84, 1.84]}, "next_atom_beyond_those_A": 2.57, "Voronoi_volume_A3": 10.3, "Bader_charge_e": -0.86}, "over_the_lowest_form_eV": {"r²SCAN": 1.69}}], "lowest_form_over_the_lowest_state_of_N_here_eV": {"r²SCAN": 0.0, "PBEsol": 0.0, "RPBE": 0.0}, "main_hops": [{"hop": 1, "between_forms": ["B", "A"], "atoms_that_move_A": [["N", 1.22]], "N_at_the_top": {"height_A": -0.21, "neighbours_A": {"Si": [1.72], "Ir": [1.86, 1.9]}, "next_atom_beyond_those_A": 2.54, "Voronoi_volume_A3": 10.7, "Bader_charge_e": -1.31}, "top_over_its_two_ends_eV": {"r²SCAN": [0.75, 0.77]}, "top_over_the_lowest_form_eV": {"r²SCAN": 0.77}}, {"hop": 2, "between_forms": ["A", "B"], "atoms_that_move_A": [["N", 1.95]], "N_at_the_top": {"height_A": 0.1, "neighbours_A": {"Si": [1.91, 1.94], "Ir": [1.95, 1.96]}, "next_atom_beyond_those_A": 2.35, "Voronoi_volume_A3": 9.2, "Bader_charge_e": -1.43}, "top_over_its_two_ends_eV": {"r²SCAN": [1.76, 1.74]}, "top_over_the_lowest_form_eV": {"r²SCAN": 1.76}}, {"hop": 3, "between_forms": ["B", "C"], "atoms_that_move_A": [["N", 1.65]], "N_at_the_top": {"height_A": -0.39, "neighbours_A": {"Ir": [1.86, 1.91, 1.97], "Si": [2.12]}, "next_atom_beyond_those_A": 2.37, "Voronoi_volume_A3": 9.9, "Bader_charge_e": -1.1}, "top_over_its_two_ends_eV": {"r²SCAN": [1.97, 0.31]}, "top_over_the_lowest_form_eV": {"r²SCAN": 2.0}}], "lowest_route_along_[-101]": {"hops_in_a_repeat": 4, "repeat_A": {"[-101]": 2.72, "[1-21]": 4.71}, "highest_hop": 3, "migration_barrier_eV": {"r²SCAN": 2.0, "PBEsol": 1.77, "RPBE": 1.79}}, "lowest_route_along_[1-21]": {"hops_in_a_repeat": 4, "repeat_A": {"[-101]": 2.72, "[1-21]": 4.71}, "highest_hop": 3, "migration_barrier_eV": {"r²SCAN": 2.0, "PBEsol": 1.77, "RPBE": 1.79}}}], "result": {"in the perfect crystal": {"carried_in_r²SCAN_by": "N as an interstitial", "activation_energy_eV": {"r²SCAN": 2.26, "PBEsol": 2.1, "RPBE": 2.01}}, "along [-101]": {"carried_in_r²SCAN_by": "N as an interstitial", "activation_energy_eV": {"r²SCAN": 2.0, "PBEsol": 1.77, "RPBE": 1.79}}, "along [1-21]": {"carried_in_r²SCAN_by": "N as an interstitial", "activation_energy_eV": {"r²SCAN": 2.0, "PBEsol": 1.77, "RPBE": 1.79}}, "segregation_energy_eV_negative_if_bound": {"r²SCAN": -1.78, "PBEsol": -1.74, "RPBE": -1.68}, "easiest_top_over_the_lowest_state_in_the_perfect_crystal_eV": {"r²SCAN": 0.22, "PBEsol": 0.03, "RPBE": 0.1}, "easiest_direction_less_the_perfect_crystal_eV": {"r²SCAN": -0.26, "PBEsol": -0.34, "RPBE": -0.22}, "agreement": "The methods agree on the sign. In r²SCAN, PBEsol and RPBE the activation energy is lower along the interface. They span 0.12 eV, or 35% of the largest.", "with_the_segregation_energy_counted": {"about": "That difference plus the segregation energy is the change in the activation energy of the flux of N, while it's dilute and in equilibrium with the perfect crystal. A strongly bound one soon fills its sites, and then gains less.", "easiest_direction_less_the_perfect_crystal_eV": {"r²SCAN": -2.05, "PBEsol": -2.08, "RPBE": -1.9}, "agreement": "The methods agree on the sign. In r²SCAN, PBEsol and RPBE that flux has a lower activation energy along the interface. They span 0.18 eV, or 9% of the largest."}, "log10_rates": {"about": "The common logarithm of (kT/h) exp(−E/kT), per second, with that activation energy as E. The prefactor is assumed, and entropies and correlation are left out, so it may be off by a few powers of ten.", "at_100_C": {"easiest direction": {"r²SCAN": -14.1, "PBEsol": -11.0, "RPBE": -11.3, "spread": 3.1}, "perfect crystal": {"r²SCAN": -17.6, "PBEsol": -15.5, "RPBE": -14.3, "spread": 3.3}}, "at_400_C": {"easiest direction": {"r²SCAN": -1.8, "PBEsol": -0.1, "RPBE": -0.3, "spread": 1.7}, "perfect crystal": {"r²SCAN": -3.8, "PBEsol": -2.6, "RPBE": -1.9, "spread": 1.9}}}}, "structures": {"of": "N as an interstitial, at the interface, relaxed in r²SCAN", "cell_A": [[8.1561, 4.7089, 0.0], [-8.1561, 4.7089, 0.0], [0.0, 0.0, 23.4848]], "interface_at_z_A": 11.74, "symbols": "Ir Ir Ir Ir Si Si Si C C C Ir Ir Ir Ir Si Si Si C C C Ir Ir Ir Ir Si Si Si C C C Ir Ir Ir Ir Ir Ir Ir Ir Ir Ir Ir Ir Ir Ir Ir Ir Ir Ir Ir Ir Si Si Si C C C Si Si Si C C C Si Si Si C C C Ir Ir Ir Ir Ir Ir Ir Ir Ir Ir Ir Ir Ir Ir Ir Ir Ir Ir Ir Ir Si Si Si C C C Si Si Si C C C Si Si Si C C C Ir Ir Ir Ir Ir Ir Ir Ir Ir Ir Ir Ir Ir Ir Ir Ir Ir Ir Ir Ir Si Si Si C C C Si Si Si C C C Si Si Si C C C N", "lowest_form_A": [[0.9, 3.14, 23.01], [2.29, 0.78, 23.01], [4.99, 0.76, 23.01], [-1.8, 3.13, 23.06], [2.73, 1.57, 20.45], [-2.7, 4.69, 20.45], [-0.01, 3.13, 20.45], [-1.8, 3.13, 20.97], [0.91, 1.56, 21.09], [0.91, 4.7, 21.06], [-1.82, 7.85, 23.01], [-0.43, 5.49, 23.01], [2.27, 5.46, 23.01], [-4.52, 7.84, 23.06], [0.01, 6.28, 20.45], [-5.42, 9.4, 20.45], [-2.72, 7.84, 20.45], [-4.52, 7.84, 20.97], [-1.8, 6.27, 21.09], [-1.8, 9.41, 21.06], [3.62, 7.85, 23.01], [5.01, 5.49, 23.01], [7.7, 5.46, 23.01], [0.91, 7.84, 23.06], [5.45, 6.28, 20.45], [0.02, 9.4, 20.45], [2.71, 7.84, 20.45], [0.91, 7.84, 20.97], [3.63, 6.27, 21.09], [3.63, 9.41, 21.06], [2.25, 2.34, 1.73], [0.9, 4.7, 1.67], [-1.83, 4.71, 1.73], [-0.45, 2.35, 1.74], [3.6, 1.57, 3.91], [2.24, 3.92, 3.92], [-0.48, 3.93, 3.92], [0.88, 1.56, 3.95], [4.92, 0.8, 6.12], [-1.86, 3.15, 6.16], [0.88, 3.14, 6.13], [2.22, 0.78, 6.14], [-1.9, 4.74, 8.3], [-0.51, 2.35, 8.32], [2.2, 2.36, 8.35], [0.85, 4.72, 8.33], [-0.62, 4.0, 10.44], [0.84, 1.48, 10.52], [3.53, 1.57, 10.61], [2.3, 4.01, 10.67], [2.86, 1.53, 12.94], [2.77, 4.64, 12.94], [0.16, 3.12, 13.19], [-1.69, 3.12, 13.58], [1.02, 1.48, 13.6], [1.0, 4.72, 13.68], [0.97, 4.71, 15.52], [-1.75, 3.12, 15.46], [0.98, 1.51, 15.49], [-0.85, 1.55, 16.08], [-0.86, 4.7, 16.07], [1.87, 3.11, 16.09], [1.85, 3.12, 17.96], [-0.87, 1.55, 17.96], [-0.88, 4.7, 17.95], [-2.69, 4.7, 18.56], [0.04, 3.12, 18.56], [2.75, 1.54, 18.57], [-0.47, 7.04, 1.73], [-1.82, 9.41, 1.67], [-4.55, 9.42, 1.73], [-3.17, 7.06, 1.73], [0.88, 6.28, 3.93], [-0.48, 8.63, 3.91], [-3.2, 8.63, 3.92], [-1.84, 6.28, 3.95], [2.22, 5.5, 6.15], [-4.57, 7.86, 6.18], [-1.84, 7.85, 6.13], [-0.5, 5.49, 6.13], [-4.58, 9.43, 8.38], [-3.24, 7.07, 8.36], [-0.51, 7.08, 8.36], [-1.87, 9.42, 8.35], [-3.19, 8.59, 10.6], [-1.88, 6.29, 10.53], [0.8, 6.31, 10.6], [-0.48, 8.69, 10.59], [0.14, 6.25, 12.91], [0.04, 9.34, 12.92], [-2.69, 7.9, 12.88], [-4.46, 7.83, 13.62], [-1.75, 6.26, 13.43], [-1.75, 9.4, 13.6], [-1.76, 9.4, 15.46], [-4.48, 7.83, 15.47], [-1.76, 6.26, 15.4], [-3.57, 6.26, 16.06], [-3.58, 9.41, 16.06], [-0.86, 7.82, 16.06], [-0.87, 7.83, 17.94], [-3.58, 6.26, 17.95], [-3.6, 9.41, 17.95], [-5.41, 9.41, 18.57], [-2.68, 7.83, 18.56], [0.03, 6.26, 18.56], [4.97, 7.05, 1.73], [3.61, 9.41, 1.67], [0.89, 9.42, 1.73], [2.27, 7.05, 1.73], [6.32, 6.27, 3.92], [4.96, 8.63, 3.92], [2.24, 8.64, 3.92], [3.6, 6.28, 3.95], [7.66, 5.5, 6.14], [0.87, 7.83, 6.14], [3.59, 7.85, 6.14], [4.95, 5.49, 6.13], [0.86, 9.4, 8.32], [2.21, 7.06, 8.36], [4.92, 7.07, 8.35], [3.57, 9.42, 8.35], [2.24, 8.61, 10.59], [3.56, 6.3, 10.54], [6.22, 6.28, 10.57], [4.96, 8.68, 10.6], [5.59, 6.26, 12.88], [5.48, 9.33, 12.89], [2.75, 7.9, 12.88], [0.98, 7.82, 13.6], [3.71, 6.27, 13.44], [3.71, 9.38, 13.62], [3.69, 9.39, 15.47], [0.96, 7.83, 15.47], [3.68, 6.26, 15.41], [1.88, 6.28, 16.08], [1.88, 9.38, 16.1], [4.59, 7.82, 16.06], [4.57, 7.82, 17.95], [1.86, 6.27, 17.96], [1.85, 9.39, 17.97], [0.03, 9.41, 18.56], [2.77, 7.83, 18.57], [5.46, 6.25, 18.56], [0.72, 3.15, 11.54]], "top_of_the_easiest_route_A": [[0.9, 3.14, 23.01], [2.29, 0.78, 23.01], [4.99, 0.76, 23.01], [-1.8, 3.13, 23.06], [2.73, 1.57, 20.45], [-2.7, 4.69, 20.45], [-0.01, 3.13, 20.45], [-1.8, 3.13, 20.97], [0.91, 1.56, 21.09], [0.91, 4.7, 21.06], [-1.82, 7.85, 23.01], [-0.43, 5.49, 23.01], [2.27, 5.46, 23.01], [-4.52, 7.84, 23.06], [0.01, 6.28, 20.45], [-5.42, 9.4, 20.45], [-2.72, 7.84, 20.45], [-4.52, 7.84, 20.97], [-1.8, 6.27, 21.09], [-1.8, 9.41, 21.06], [3.62, 7.85, 23.01], [5.01, 5.49, 23.01], [7.7, 5.46, 23.01], [0.91, 7.84, 23.06], [5.45, 6.28, 20.45], [0.02, 9.4, 20.45], [2.71, 7.84, 20.45], [0.91, 7.84, 20.97], [3.63, 6.27, 21.09], [3.63, 9.41, 21.06], [2.26, 2.32, 1.74], [0.91, 4.68, 1.67], [-1.82, 4.69, 1.74], [-0.44, 2.32, 1.74], [3.62, 1.52, 3.92], [2.26, 3.88, 3.93], [-0.45, 3.88, 3.92], [0.9, 1.52, 3.96], [4.97, 0.72, 6.14], [-1.82, 3.08, 6.18], [0.9, 3.08, 6.15], [2.26, 0.71, 6.15], [-1.82, 4.64, 8.36], [-0.46, 2.27, 8.36], [2.25, 2.28, 8.36], [0.89, 4.64, 8.36], [-0.44, 3.8, 10.59], [0.88, 1.48, 10.55], [3.57, 1.23, 10.48], [2.15, 3.98, 10.64], [2.84, 1.71, 12.99], [2.68, 4.76, 12.97], [-0.01, 3.27, 12.89], [-1.78, 3.2, 13.6], [0.95, 1.65, 13.41], [0.91, 4.78, 13.62], [0.92, 4.76, 15.48], [-1.79, 3.19, 15.46], [0.94, 1.62, 15.41], [-0.87, 1.62, 16.07], [-0.89, 4.76, 16.07], [1.83, 3.18, 16.07], [1.82, 3.16, 17.96], [-0.88, 1.6, 17.95], [-0.9, 4.73, 17.95], [-2.71, 4.73, 18.56], [0.02, 3.16, 18.56], [2.73, 1.58, 18.56], [-0.46, 7.03, 1.73], [-1.81, 9.39, 1.67], [-4.54, 9.4, 1.74], [-3.16, 7.03, 1.74], [0.9, 6.23, 3.93], [-0.46, 8.59, 3.93], [-3.17, 8.59, 3.93], [-1.82, 6.23, 3.95], [2.25, 5.43, 6.15], [-4.54, 7.79, 6.18], [-1.81, 7.79, 6.15], [-0.47, 5.43, 6.13], [-4.54, 9.35, 8.37], [-3.18, 6.98, 8.34], [-0.47, 6.99, 8.37], [-1.83, 9.34, 8.38], [-3.06, 8.54, 10.68], [-1.82, 6.17, 10.55], [0.81, 6.23, 10.6], [-0.43, 8.6, 10.61], [0.1, 6.35, 12.89], [0.0, 9.41, 12.87], [-2.68, 8.01, 12.99], [-4.48, 7.97, 13.69], [-1.78, 6.34, 13.44], [-1.75, 9.5, 13.63], [-1.78, 9.47, 15.48], [-4.5, 7.92, 15.52], [-1.79, 6.32, 15.41], [-3.59, 6.33, 16.07], [-3.6, 9.48, 16.08], [-0.88, 7.88, 16.06], [-0.89, 7.86, 17.95], [-3.6, 6.3, 17.95], [-3.61, 9.45, 17.96], [-5.43, 9.44, 18.56], [-2.69, 7.87, 18.56], [0.01, 6.29, 18.56], [4.98, 7.02, 1.74], [3.63, 9.39, 1.67], [0.9, 9.4, 1.74], [2.28, 7.03, 1.74], [6.34, 6.23, 3.93], [4.98, 8.59, 3.92], [2.26, 8.59, 3.93], [3.62, 6.22, 3.94], [7.7, 5.44, 6.14], [0.9, 7.79, 6.18], [3.63, 7.76, 6.12], [4.98, 5.42, 6.15], [0.9, 9.35, 8.37], [2.26, 6.97, 8.35], [4.97, 6.98, 8.36], [3.62, 9.3, 8.3], [2.27, 8.46, 10.59], [3.62, 6.22, 10.55], [6.28, 6.2, 10.6], [5.02, 8.56, 10.63], [5.54, 6.34, 12.89], [5.44, 9.4, 12.88], [2.71, 7.98, 12.89], [0.94, 7.91, 13.6], [3.66, 6.36, 13.45], [3.66, 9.51, 13.58], [3.65, 9.48, 15.46], [0.93, 7.89, 15.46], [3.65, 6.33, 15.42], [1.84, 6.32, 16.06], [1.83, 9.47, 16.05], [4.55, 7.89, 16.05], [4.55, 7.87, 17.94], [1.84, 6.3, 17.95], [1.83, 9.44, 17.94], [0.01, 9.44, 18.56], [2.74, 7.87, 18.56], [5.45, 6.3, 18.56], [3.52, 2.86, 11.36]]}, "run_times": ["search for forms and paths on the learned potential PET-MAD, 26 runs (108 to 145 atoms): 2 to 2,563 s each on 8 vCPUs (AMD EPYC, Intel Xeon).", "search for forms and paths on the learned potential PET-MAD, 2 runs (145 atoms): 70 to 2,946 s each on 16 vCPUs (AMD EPYC, Intel Xeon).", "r²SCAN relaxations of forms, paths and saddles in the DFT code, 54 runs (108 to 145 atoms): 129 to 7,940 s each on 8 vCPUs (AMD EPYC, AMD EPYC 9755, Intel Xeon).", "r²SCAN single point, with a search for lower electronic states, in the DFT code, 11 runs (108 to 145 atoms): 39 to 55 s each on one H100.", "PBEsol stresses of the perfect crystal, for its lattice, in the DFT code (1 atoms): 5 s on 16 vCPUs (AMD EPYC).", "PBEsol single point, with a search for lower electronic states, in the DFT code, 8 runs (108 to 145 atoms): 23 to 34 s each on one H100.", "RPBE stresses of the perfect crystal, for its lattice, in the DFT code (1 atoms): 5 s on 16 vCPUs (AMD EPYC).", "RPBE single point, with a search for lower electronic states, in the DFT code, 8 runs (108 to 145 atoms): 23 to 28 s each on one H100.", "r²SCAN relaxations of forms, paths and saddles in the DFT code, 3 runs (145 atoms): 9 to 46 s each on one H100.", "r²SCAN single point, with a search for lower electronic states, in the DFT code, 2 runs (108 to 144 atoms): 42 to 49 s each on one H200.", "PBEsol single point, with a search for lower electronic states, in the DFT code (108 atoms): 20 s on one H200.", "RPBE single point, with a search for lower electronic states, in the DFT code (108 atoms): 27 s on one H200."]}